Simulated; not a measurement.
{"series": "Wet etching by water, helped by NH₃, with 3 further water molecules: M(OH)₂ with two M′H₃ groups, one of which leaves", "what_changes": "the elements M and M′", "about": "These values are gathered from the members' own records, and the series may have further members that aren't given here. A pair of members is compared in the methods that have both. The methods disagree on it if two put it in opposite orders, each by more than any stated margin, and it's otherwise too close to tell if one is within that margin. Signs are counted likewise. A percentage is null where the mean size is within the margin. Agreement between methods doesn't show that they're right.", "quantities": [{"quantity": "the free-energy barrier at 25 °C, in kJ/mol, as the largest rise from the separate reactants, their complex or an intermediate", "methods_and_checks": ["Each cluster is a free molecule, whose name gives the bond that breaks after a dash, or as atoms 1 and 2 of its SMILES, and one step's rate isn't a film's etch rate. The functionals' values are def2-TZVPD single points by PySCF 2.15.1, in SMD water unless another continuum is named, on B3LYP-D4's structures, which a learned potential proposed, and with B3LYP-D4's vibrations. Any CCSD(T) is Psi4 1.11's DLPNO, with MP2's correction to the basis limit and ωB97M-V's solvation. The separate reactants are the cluster alone, and the etchant with its waters, each at 1 mol/L but for water, which is pure. Every method's barrier is along the path whose top is the lowest found by ωB97M-V, though it may start from a minimum beside that path, and every method's highest free energy is on that same path, which needn't be the lowest by the other methods. These calculations missed their check against measurements. ωB97M-V's barriers are 13 kJ/mol (17%) off on average for molecules in water, and order 49 of 53 clearly different pairs rightly, but its differences are about as far off as the measured ones are large. Against films' etch rates it's 27 kJ/mol (30%) off for Si, Ge and their compounds, and 44 (54%) too low for metals' oxides. It orders only 24 of 35 clear pairs of films rightly, and wrongly makes nitride faster than silica in dilute HF, and Ge slower than Si in H₂O₂.", "Water's own path also runs in such a bath, so a barrier above water's doesn't mean that this etchant slows the step."], "members": [{"member": "Si(SiH₃)(OH)₂–SiH₃", "note": "Associative.", "ωB97M-V": 51.8, "PBE0-D3(BJ)": 48.3, "r²SCAN-D4": 43.6, "LC-ωPBE-D3(BJ)": 52.5, "ωB97M-V in C-PCM": 53.9}, {"member": "Si(GeH₃)(OH)₂–GeH₃", "note": "Associative.", "ωB97M-V": 57.1, "PBE0-D3(BJ)": 57.2, "r²SCAN-D4": 53.1, "LC-ωPBE-D3(BJ)": 58.4, "ωB97M-V in C-PCM": 59.2}, {"member": "Ge(SiH₃)(OH)₂–SiH₃", "note": "Associative. Its record lists a doubt.", "ωB97M-V": 111.4, "PBE0-D3(BJ)": 103.3, "r²SCAN-D4": 100.9, "LC-ωPBE-D3(BJ)": 117.7, "ωB97M-V in C-PCM": 110.4}, {"member": "Ge(GeH₃)(OH)₂–GeH₃", "note": "Associative.", "ωB97M-V": 105.8, "PBE0-D3(BJ)": 96.8, "r²SCAN-D4": 85.0, "LC-ωPBE-D3(BJ)": 109.4, "ωB97M-V in C-PCM": 98.3}], "agreement": {"margin": 4.0, "all methods": {"on_each_member's_sign": {"agree": 4, "disagree": 0}, "on_each_pair's_order": {"agree": 6, "disagree": 0}}, "PBE0-D3(BJ) against ωB97M-V": {"on_each_member's_sign": {"agree": 4, "disagree": 0}, "on_each_pair's_order": {"agree": 6, "disagree": 0}, "mean_difference": -5.13, "mean_absolute_difference_as_percent_of_the_mean_size": 6.3, "mean_absolute_difference_in_changes_between_members_as_percent_of_their_mean_size": 14.0}, "r²SCAN-D4 against ωB97M-V": {"on_each_member's_sign": {"agree": 4, "disagree": 0}, "on_each_pair's_order": {"agree": 6, "disagree": 0}, "mean_difference": -10.9, "mean_absolute_difference_as_percent_of_the_mean_size": 13.3, "mean_absolute_difference_in_changes_between_members_as_percent_of_their_mean_size": 23.2}, "LC-ωPBE-D3(BJ) against ωB97M-V": {"on_each_member's_sign": {"agree": 4, "disagree": 0}, "on_each_pair's_order": {"agree": 6, "disagree": 0}, "mean_difference": 2.98, "mean_absolute_difference_as_percent_of_the_mean_size": 3.6, "mean_absolute_difference_in_changes_between_members_as_percent_of_their_mean_size": 8.4}, "ωB97M-V in C-PCM against ωB97M-V": {"on_each_member's_sign": {"agree": 4, "disagree": 0}, "on_each_pair's_order": {"agree": 6, "disagree": 0}, "mean_difference": -1.07, "mean_absolute_difference_as_percent_of_the_mean_size": 3.9, "mean_absolute_difference_in_changes_between_members_as_percent_of_their_mean_size": 14.0}}}, {"quantity": "the path's highest free energy above the separate reactants at 25 °C, in kJ/mol", "methods_and_checks": ["Each cluster is a free molecule, whose name gives the bond that breaks after a dash, or as atoms 1 and 2 of its SMILES, and one step's rate isn't a film's etch rate. The functionals' values are def2-TZVPD single points by PySCF 2.15.1, in SMD water unless another continuum is named, on B3LYP-D4's structures, which a learned potential proposed, and with B3LYP-D4's vibrations. Any CCSD(T) is Psi4 1.11's DLPNO, with MP2's correction to the basis limit and ωB97M-V's solvation. The separate reactants are the cluster alone, and the etchant with its waters, each at 1 mol/L but for water, which is pure. Every method's barrier is along the path whose top is the lowest found by ωB97M-V, though it may start from a minimum beside that path, and every method's highest free energy is on that same path, which needn't be the lowest by the other methods. These calculations missed their check against measurements. ωB97M-V's barriers are 13 kJ/mol (17%) off on average for molecules in water, and order 49 of 53 clearly different pairs rightly, but its differences are about as far off as the measured ones are large. Against films' etch rates it's 27 kJ/mol (30%) off for Si, Ge and their compounds, and 44 (54%) too low for metals' oxides. It orders only 24 of 35 clear pairs of films rightly, and wrongly makes nitride faster than silica in dilute HF, and Ge slower than Si in H₂O₂.", "Water's own path also runs in such a bath, so a barrier above water's doesn't mean that this etchant slows the step."], "members": [{"member": "Si(SiH₃)(OH)₂–SiH₃", "ωB97M-V": 51.8, "PBE0-D3(BJ)": 48.3, "r²SCAN-D4": 43.6, "LC-ωPBE-D3(BJ)": 52.5, "ωB97M-V in C-PCM": 53.9}, {"member": "Si(GeH₃)(OH)₂–GeH₃", "ωB97M-V": 57.1, "PBE0-D3(BJ)": 57.2, "r²SCAN-D4": 51.7, "LC-ωPBE-D3(BJ)": 58.4, "ωB97M-V in C-PCM": 59.2}, {"member": "Ge(SiH₃)(OH)₂–SiH₃", "ωB97M-V": 111.4, "PBE0-D3(BJ)": 103.3, "r²SCAN-D4": 100.9, "LC-ωPBE-D3(BJ)": 117.7, "ωB97M-V in C-PCM": 110.4}, {"member": "Ge(GeH₃)(OH)₂–GeH₃", "ωB97M-V": 105.8, "PBE0-D3(BJ)": 96.8, "r²SCAN-D4": 85.0, "LC-ωPBE-D3(BJ)": 109.4, "ωB97M-V in C-PCM": 98.3}], "agreement": {"margin": 4.0, "all methods": {"on_each_member's_sign": {"agree": 4, "disagree": 0}, "on_each_pair's_order": {"agree": 6, "disagree": 0}}, "PBE0-D3(BJ) against ωB97M-V": {"on_each_member's_sign": {"agree": 4, "disagree": 0}, "on_each_pair's_order": {"agree": 6, "disagree": 0}, "mean_difference": -5.13, "mean_absolute_difference_as_percent_of_the_mean_size": 6.3, "mean_absolute_difference_in_changes_between_members_as_percent_of_their_mean_size": 14.0}, "r²SCAN-D4 against ωB97M-V": {"on_each_member's_sign": {"agree": 4, "disagree": 0}, "on_each_pair's_order": {"agree": 6, "disagree": 0}, "mean_difference": -11.2, "mean_absolute_difference_as_percent_of_the_mean_size": 13.8, "mean_absolute_difference_in_changes_between_members_as_percent_of_their_mean_size": 21.3}, "LC-ωPBE-D3(BJ) against ωB97M-V": {"on_each_member's_sign": {"agree": 4, "disagree": 0}, "on_each_pair's_order": {"agree": 6, "disagree": 0}, "mean_difference": 2.98, "mean_absolute_difference_as_percent_of_the_mean_size": 3.6, "mean_absolute_difference_in_changes_between_members_as_percent_of_their_mean_size": 8.4}, "ωB97M-V in C-PCM against ωB97M-V": {"on_each_member's_sign": {"agree": 4, "disagree": 0}, "on_each_pair's_order": {"agree": 6, "disagree": 0}, "mean_difference": -1.07, "mean_absolute_difference_as_percent_of_the_mean_size": 3.9, "mean_absolute_difference_in_changes_between_members_as_percent_of_their_mean_size": 14.0}}}]}